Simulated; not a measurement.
{"formula": "Ra2MgAs2", "space_group": "Ibam", "property": "band gap", "method": {"name": "HSE06, without phonons or spin–orbit coupling, but for the values that name the coupling", "program": "dft", "known_error": "In our tests on 150 semiconductors to which it gave 1 to 4 eV, HSE06 missed the measured gap by 0.3 eV on average, and was up to about 1 eV too narrow in ionic ones."}, "notes": ["The change that spin–orbit coupling makes to the gap is from HSE06 made self-consistent with it.", "Coordinates of k are in the reciprocal axes of the conventional cell.", "The remaining notes are on the crystal's structure and ground state.", "Nearly all the compounds of Ra from which the hull is built are copies of like elements' compounds, so a missing competing phase is likelier than usual."], "values": {"band_gap_eV": 1.31, "gap_type": "direct", "valence_top_at": "zone-boundary point k = (0, 1, 0)", "conduction_bottom_at": "zone-boundary point k = (0, 1, 0)", "least_direct_gap_eV": 1.31, "band_gap_with_spin_orbit_eV": 1.32, "least_direct_gap_with_spin_orbit_eV": 1.32}, "structure": {"cell": {"a": 7.274, "b": 13.795, "c": 6.738}, "sites": [["Ra", "8j", 0.1769, 0.3565, 0], ["Mg", "4a", 0, 0, 0.25], ["As", "8j", 0.2051, 0.1073, 0]], "relaxed_in": "r²SCAN+rVV10", "starting_structure": "a guess, made by putting other elements into another crystal's structure, with its cell estimated from like compounds, by learned potentials and a fit to DFT's volumes"}, "ground_state": {"method": "r²SCAN+rVV10", "program": "dft", "energy_above_hull_meV_per_atom": 0, "band_gap_eV": 1.0, "band_gap_with_spin_orbit_eV": 1.01, "magnetic_order": "none"}, "run_times": {"this_property": ["HSE06 single point with band energies (10 atoms, 48 k-points, bands at 2 k-points): 15 s on 32 vCPUs (AMD EPYC).", "HSE06 single point (10 atoms, 16 k-points): 14 s on 16 vCPUs (Intel Xeon).", "HSE06+SOC single point (10 atoms, 16 k-points): 2.4 min on 32 vCPUs (AMD EPYC).", "Together these used 90 vCPU-minutes."]}}